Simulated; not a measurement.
{"formula": "RaSi7P10", "space_group": "P1", "property": "band gap", "method": {"name": "HSE06, without phonons or spin–orbit coupling, but for the values that name the coupling", "program": "dft", "known_error": "In our tests on 150 semiconductors to which it gave 1 to 4 eV, HSE06 missed the measured gap by 0.3 eV on average, and was up to about 1 eV too narrow in ionic ones."}, "notes": ["The change that spin–orbit coupling makes to the gap is from HSE06 made self-consistent with it.", "Coordinates of k are in the reciprocal axes of the conventional cell.", "The remaining notes are on the crystal's structure and ground state.", "Nearly all the compounds of Ra from which the hull is built are copies of like elements' compounds, so a missing competing phase is likelier than usual."], "structure": {"cell": {"a": 6.238, "b": 8.198, "c": 8.234, "alpha": 106.83, "beta": 98.68, "gamma": 105.33}, "sites": [["Ra", "1a", -0.0109, -0.0012, -0.0034], ["Si", "1a", 0.0329, 0.8234, 0.4453], ["Si", "1a", 0.2283, 0.5846, 0.0857], ["Si", "1a", 0.4059, 0.2982, 0.7364], ["Si", "1a", 0.4786, 0.6421, 0.5205], ["Si", "1a", 0.5609, 0.01, 0.3611], ["Si", "1a", 0.6576, 0.3827, 0.1703], ["Si", "1a", 0.9377, 0.4638, 0.6165], ["P", "1a", 0.0939, 0.3579, 0.815], ["P", "1a", 0.1999, 0.7242, 0.6416], ["P", "1a", 0.271, 0.0898, 0.4563], ["P", "1a", 0.3467, 0.4333, 0.2516], ["P", "1a", 0.4431, 0.8426, 0.0831], ["P", "1a", 0.5376, 0.1706, 0.911], ["P", "1a", 0.6561, 0.5514, 0.7212], ["P", "1a", 0.747, 0.905, 0.5531], ["P", "1a", 0.8253, 0.2541, 0.3469], ["P", "1a", 0.9111, 0.6366, 0.1644]], "relaxed_in": "r²SCAN", "starting_structure": "a guess, made by putting other elements into another crystal's structure, with its cell estimated from like compounds, by learned potentials and a fit to DFT's volumes"}, "values": {"band_gap_eV": 1.44, "gap_type": "indirect", "valence_top_at": "zone-boundary point k = (0.5, −0.5, 0.5)", "conduction_bottom_at": "zone-boundary point k = (0, 0, 0.5)", "least_direct_gap_eV": 1.54, "least_direct_gap_at": "zone-boundary point k = (0.5, −0.5, 0.5)", "band_gap_with_spin_orbit_eV": 1.44, "least_direct_gap_with_spin_orbit_eV": 1.54}, "ground_state": {"method": "r²SCAN", "program": "dft", "energy_above_hull_meV_per_atom": 0, "band_gap_eV": 1.07, "band_gap_with_spin_orbit_eV": 1.07, "magnetic_order": "none"}, "run_times": {"this_property": ["HSE06 single point with band energies (18 atoms, 45 k-points, bands at 8 k-points): 99 s on 32 vCPUs (Intel Xeon).", "HSE06 single point with band energies (18 atoms, 12 k-points, bands at 2 k-points): 25 s on 16 vCPUs (Intel Xeon).", "HSE06+SOC single point with band energies (18 atoms, 12 k-points, bands at 2 k-points): 7.0 min on 32 vCPUs (Intel Xeon).", "Together these used 4.7 vCPU-hours."]}}